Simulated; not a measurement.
{"series": "Adsorption of the compounds SiX4 on a free sheet of graphene, beyond DFT", "what_changes": "the ligands", "about": "These values are gathered from the members' own records, and the series may have further members that aren't given here. A pair of members is compared in the methods that have both. The methods disagree on it if two put it in opposite orders, each by more than any stated margin, and it's otherwise too close to tell if one is within that margin. Signs are counted likewise. A percentage is null where the mean size is within the margin. Agreement between methods doesn't show that they're right.", "quantities": [{"quantity": "adsorption energy, in eV", "methods_and_checks": ["Plane-wave PAW DFT, with one adsorbate in a periodic slab's cell. A learned potential proposed the poses, r²SCAN+rVV10 relaxed the best, and the other functionals took its lowest structure, which they relaxed again on metals and left as it was elsewhere, so another form may be lower in them. Each value is for the lowest structure found in which the adsorbate stays whole, counted from the clean slab and the free adsorbate, and is negative for binding. A member that reacted in every start, or in effect in its lowest structure, is missing. Reactions weren't searched for and no barrier was calculated, so a member with no remark on a lower product may be only metastable too. Members can also differ in their cell, as each one's coverage shows, and unlike surfaces in their slab's thickness and in how fully they're ended. The methods beyond DFT are single points on r²SCAN+rVV10's structures. The RPA takes the whole slab and PBEsol's orbitals, and rSE adds renormalised single excitations. A CCSD(T)-corrected value is RPA+rSE's on the slab, or failing that r²SCAN+rVV10's, plus CCSD(T)'s difference from it on a capped cluster."], "members": [{"member": "SiH4", "note": "0.8 per nm²; no bond to the surface; in r²SCAN+rVV10 its class is unchecked against measurements; in RPA its class is unchecked against measurements", "RPA": -0.19, "r²SCAN+rVV10": -0.21, "rev-vdW-DF2": -0.21, "RPBE-D3": -0.2}, {"member": "SiCl4", "note": "0.8 per nm²; no bond to the surface; in r²SCAN+rVV10 its class is unchecked against measurements; in RPA its class is unchecked against measurements", "RPA": -0.36, "r²SCAN+rVV10": -0.38, "rev-vdW-DF2": -0.37, "RPBE-D3": -0.36}], "agreement": {"margin": 0.05, "all methods": {"on_each_member's_sign": {"agree": 2, "disagree": 0}, "on_each_pair's_order": {"agree": 1, "disagree": 0}}, "r²SCAN+rVV10 against RPA": {"on_each_member's_sign": {"agree": 2, "disagree": 0}, "on_each_pair's_order": {"agree": 1, "disagree": 0}, "mean_difference": -0.02, "mean_absolute_difference_as_percent_of_the_mean_size": 7.3, "mean_absolute_difference_in_changes_between_members_as_percent_of_their_mean_size": 0.0}, "rev-vdW-DF2 against RPA": {"on_each_member's_sign": {"agree": 2, "disagree": 0}, "on_each_pair's_order": {"agree": 1, "disagree": 0}, "mean_difference": -0.015, "mean_absolute_difference_as_percent_of_the_mean_size": 5.5, "mean_absolute_difference_in_changes_between_members_as_percent_of_their_mean_size": 5.9}, "RPBE-D3 against RPA": {"on_each_member's_sign": {"agree": 2, "disagree": 0}, "on_each_pair's_order": {"agree": 1, "disagree": 0}, "mean_difference": -0.005, "mean_absolute_difference_as_percent_of_the_mean_size": 1.8, "mean_absolute_difference_in_changes_between_members_as_percent_of_their_mean_size": 5.9}}}]}